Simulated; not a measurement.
{"formula": "Y6Ru5Au", "space_group": "Immm", "property": "Bader charges", "method": {"name": "r²SCAN, with Bader's analysis of the density", "program": "our DFT code", "known_error": "In our tests on over 100 crystals, our DFT code's and VASP's mean charges of an element differed by 0.01 e in the median, and by about 0.3 e at most, in perchlorates, where our DFT code's match a calculation with all the electrons."}, "notes": ["A Bader charge is not an oxidation state: in a salt it's usually smaller, and in an alloy it also counts how the atoms share the space.", "Our own script averages the atoms' charges, and gives any maximum of the density on a bond between two like atoms of a non-metal or metalloid to those atoms.", "Electrons between the atoms, as in an electride, count as an atom's unless the density has a maximum there.", "The values leave out spin–orbit coupling."], "values": {"mean_charges_e": {"Y": 1.54, "Ru": -1.54, "Au": -1.54}, "mean_basin_volumes_Å3": {"Y": 14.5, "Ru": 25.3, "Au": 27.1}}, "structure": {"cell": {"a": 4.839, "b": 6.879, "c": 14.454}, "sites": [["Y", "4g", 0, 0.2401, 0], ["Y", "8l", 0, 0.2552, 0.3298], ["Ru", "2b", 0, 0.5, 0.5], ["Ru", "4i", 0, 0, 0.1662], ["Ru", "4j", 0.5, 0, 0.3339], ["Au", "2c", 0.5, 0.5, 0]], "relaxed_in": "r²SCAN", "starting_structure": "a guess, made by putting other elements into another crystal's structure, and relaxing or resizing it with learned potentials"}, "ground_state": {"method": "r²SCAN", "program": "our DFT code", "energy_above_hull_meV_per_atom": 17, "magnetic_order": "none"}, "run_times": {"this_property": ["Our DFT code, r²SCAN single point with Bader charges (12 atoms, 432 k-points): 8 s on 16 vCPUs (AMD EPYC)."]}}